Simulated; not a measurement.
{"property": "segregation of a dopant, solute or vacancy to a planar fault", "host": "ZnO", "host_structure": "wurtzite", "fault": "inversion domain boundary of the type IDB* on (1 0 -1 0)", "guest": "interstitial He, neutral", "series": ["Interstitials at the inversion domain boundary of the type IDB* on (1 0 -1 0) in wurtzite ZnO"], "definition": "A segregation energy is that of the cell with the guest at a site, less that with it at the reference, 5.6 Å from the fault's middle. A negative one means that the fault binds the guest. The two elements change places across the boundary, and one side is shifted by c/2, so that as built no like atoms bond. The record is for this charge alone, which needn't be the stable one.", "method": "r²SCAN, with plane waves and PAW, in a fixed periodic cell of 288 sites, in which the faults lie 17 Å apart and the guest 9.7 Å from its images. The learned potential PET-MAD, which knows no charge, relaxed 41 starts, in the empty spheres and bonds near the fault and far from it. r²SCAN relaxed every atom from 10 starts, among them the potential's lowest forms, shaken and without symmetry. The plane waves faded out smoothly about a cutoff of 540 eV, with Gaussian smearing of 0.01 eV, and energies are taken to zero width. The k-mesh was 2×2×1, shifted off Γ. The DFT code's search for lower electronic states ran on each final structure, and included magnetic ones. HSE06 and PBEsol repeated the main sites as single points on r²SCAN's structures, at 510 and 510 eV. The structures were scaled by 0.999 for PBEsol, which brings the pure host to that functional's own volume. There is no spin–orbit coupling, and no vibration or temperature. Neighbours are listed out to 2.40 Å, or to 1.22 times the nearest one's distance if that is more.", "known_errors": "No segregation energy has been checked against a measurement. Wider or longer cells moved ten guests' energies by 0.003 eV (3%) on average, and at most by 0.019. A search with about three times the starts, and harder shakes, changed one of 32 cases drawn at random by over 0.01 eV: an interstitial H, by 0.08. None of those guests had a lone pair.", "segregation_energy_on_the_lowest_site_found_in_the_fault's_own_layers_eV": {"r2SCAN": -0.282, "HSE06": -0.281, "PBEsol": -0.273}, "agreement": "The methods agree on the sign. They span 0.009, or 3% of their mean size.", "sites": [{"height_ang": 0.0, "segregation_energy_eV": {"r2SCAN": -0.282, "HSE06": -0.281, "PBEsol": -0.273}, "r2SCAN": {"neighbours_ang": "2 Zn at 2.200, 2 O at 2.221, 4 O at 2.451, 4 Zn at 2.506", "bader_charge_e": -0.05, "gap_on_a_mesh_that_misses_the_band_edges_eV": 2.12}}, {"height_ang": 0.0, "segregation_energy_eV": {"r2SCAN": 0.08}, "r2SCAN": {"neighbours_ang": "4 O at 2.195, 4 Zn at 2.200, 2 O at 2.447, 2 Zn at 2.488", "bader_charge_e": -0.06, "gap_on_a_mesh_that_misses_the_band_edges_eV": 2.12}}, {"height_ang": -2.84, "segregation_energy_eV": {"r2SCAN": 0.001}, "r2SCAN": {"neighbours_ang": "1 Zn at 2.136, 2 Zn at 2.149, 3 O at 2.202, 3 O at 2.390, 1 Zn at 2.511, 2 Zn at 2.544", "bader_charge_e": -0.05, "gap_on_a_mesh_that_misses_the_band_edges_eV": 2.12}}, {"height_ang": -5.64, "role": "the reference", "stands_at_eV": 0.0, "r2SCAN": {"neighbours_ang": "3 Zn at 2.143, 3 O at 2.203, 2 O at 2.396, 1 O at 2.402, 3 Zn at 2.541", "bader_charge_e": -0.05, "gap_on_a_mesh_that_misses_the_band_edges_eV": 2.12}}, {"height_ang": 8.43, "segregation_energy_eV": {"r2SCAN": 0.002}, "r2SCAN": {"neighbours_ang": "3 Zn at 2.143, 3 O at 2.203, 2 O at 2.397, 1 O at 2.402, 3 Zn at 2.541", "bader_charge_e": -0.05, "gap_on_a_mesh_that_misses_the_band_edges_eV": 2.12}}], "relaxation_volume_at_the_reference_from_the_cell's_pressure_r2SCAN_ang3": 3.2, "clean_fault_r2SCAN": {"energy_mJ_per_m2": 167, "expansion_along_the_normal_ang": 0.059, "volume_for_each_site_ang3": 11.85}, "perfect_crystal_r2SCAN": {"space_group": "P6_3mc (186)", "unstrained_cell_to_which_the_indices_refer": {"a_ang": 3.236, "b_ang": 3.236, "c_ang": 5.212, "alpha": 90.0, "beta": 90.0, "gamma": 120.0}, "bulk_modulus_at_fixed_shape_and_sites_GPa": 150, "unstrained_gap_eV": 1.26}, "structures_r2SCAN": {"about": "The atoms are those nearest the guest, in Å from it, with z along the fault's normal.", "cell_ang": [[9.707, 0.0, 0.0], [0.0, 10.423, 0.0], [0.0, 0.0, 33.743]], "at_a_height_of_0.0_ang": ["He 0.000 0.000 0.000", "Zn 0.003 -0.985 1.967", "Zn 0.002 0.985 -1.967", "O 0.002 -1.028 -1.969", "O 0.003 1.027 1.969", "O -1.598 -1.578 0.978", "O -1.599 1.578 -0.978", "O 1.604 -1.575 0.977", "O 1.603 1.576 -0.977", "Zn -1.604 -1.637 -1.011", "Zn -1.604 1.637 1.012", "Zn 1.609 -1.635 -1.012", "Zn 1.610 1.635 1.012"], "at_the_reference": ["He 0.000 0.000 0.000", "Zn 0.000 0.912 -1.939", "Zn 1.676 0.911 0.976", "Zn -1.676 0.911 0.976", "O 1.650 -1.103 0.956", "O -1.650 -1.103 0.956", "O 0.000 -1.102 -1.908", "O 1.615 1.507 -0.929", "O -1.615 1.507 -0.929", "O 0.000 1.506 1.870", "Zn 1.619 -1.721 -0.935", "Zn -1.619 -1.721 -0.935", "Zn 0.000 -1.726 1.867"]}, "run_times": ["r²SCAN relaxation of the perfect crystal, in the DFT code (4 atoms): 13 s on 8 vCPUs (AMD EPYC).", "a search of a boundary's structures on the learned potential PET-MAD (48 atoms): 48 s on 16 vCPUs (Intel Xeon).", "r²SCAN relaxation of a fault, with single points of it and of the perfect crystal, in the DFT code (48 atoms): 242 s on 16 vCPUs (AMD EPYC).", "a search of a guest's sites and forms on the learned potential PET-MAD (288 atoms): 467 s on 16 vCPUs (AMD EPYC).", "r²SCAN runs of the wide cell without a guest, in the DFT code, 2 runs (288 atoms): 20 to 182 s each on 16 vCPUs (AMD EPYC).", "r²SCAN relaxation and single point of a guest at one site, in the DFT code, 10 runs (289 atoms): 705 to 2,129 s each on 16 vCPUs (Intel Xeon).", "HSE06 single points on r²SCAN's structures, in the DFT code (289 atoms): 80 s on one H100.", "PBEsol search for the perfect crystal's volume, in the DFT code (4 atoms): 4 s on 8 vCPUs (AMD EPYC).", "PBEsol single points on r²SCAN's structures, in the DFT code, 2 runs (289 atoms): 408 to 1,261 s each on 16 vCPUs (Intel Xeon 6975P-C, Intel Xeon Platinum 8259CL)."]}